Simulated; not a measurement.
{"material": "I4/mmm Pt₂Si(100) on Imma Zn₂SnO₄(001) [spinel (100)]", "family": "metals on semiconductors and insulators", "design": {"substrate": "Zn2SnO4", "film": "Pt2Si", "fit": 1}, "method": "One abrupt interface between two stoichiometric slabs in vacuum, at 0 K, with the film strained to the substrate. Indices are on the axes of each space group's standard setting. Each crystal was relaxed beforehand in r²SCAN+rVV10 in VASP. The learned potential PET-MAD ranked its faces and endings, and with D3 chose the arrangement, and but for magnetic metals and some other magnets set the film's thinning and inner displacements and each slab's far face, which DFT holds as they are. r²SCAN+rVV10 in our DFT code (PAW, 480 eV, dipole correction) relaxed up to 6 Å on each side of the interface, and the same atoms of each slab alone, for up to three pairs of endings. The values are those of the pair with the highest work of separation less the cost of its two cuts, which is the potential's less what the bare slabs gain in DFT. Band edges are those of the unstrained bulk crystals in HSE06, plus any spin–orbit shift from r²SCAN in VASP, lined up by the atoms' potentials in each slab's middle, and followed to the interface along any field there.", "check_against_measurements": {"summary": "The barriers were compared with published measurements on 249 pairs, whatever face was measured and with a pair's two barriers related by its measured gap, and were 0.45 eV off for electrons and 0.53 for holes (root mean square), with the largest misses on wide gaps. Their differences between two substrates under one metal beat predicting none, though for electrons only narrowly without the gaps of over 5 eV, but those between two metals on one substrate didn't: they were 0.44 eV off against 0.38, though 70% of those measured at 0.2 eV or more had the right sign. The works were compared with those of 62 pairs, mostly from liquid drops on ceramics or glass and then raised by 28% (the median by which the solid metals' calculated surface energies exceed their liquids' measured surface tensions), and were 0.76 J/m² too high on average, most of all on nitrides, SiC and diamond, and their differences were worse than predicting none (1.04 against 0.54 J/m²). The dipole is unchecked. Where two metals' barriers were calculated to differ by 0.65 eV or more, the measured difference was typically a third of that, so a ranking of metals is the calculation's, and may not hold in real contacts. The 25 electron barriers that were calculated at 0.6 eV or less, with 1.5 eV or more for holes, were 0.5 eV too low on average. About a fifth of the library was added after this comparison: most of its magnets, ordered alloys and semimetals, every crystal of over 24 atoms, and those with Pr, Nd or a noble gas. Eleven electron barriers with those metals, seven of them Cr's, were then 0.77 eV off, or 0.43 without Cr on BN, which was 2.2 eV too low. Three more were stopped unfinished.", "properties": {"electron barrier": {"bar": "missed, with an error in a change of substrate of 0.63 eV, against a bar of 0.40 and 1.31 for predicting no change", "least_change_taken_as_resolved": "0.65 eV"}, "hole barrier": {"bar": "missed, with an error in a change of substrate of 0.80 eV, against a bar of 0.40 and 1.71 for predicting no change", "least_change_taken_as_resolved": "0.8 eV"}}, "failed": {"a barrier's change between two metals on one substrate": "an error of 0.44 eV, against a bar of 0.40 and 0.38 for predicting no change", "work of separation": "an error in a change of 1.04 J/m², against a bar of 0.45 and 0.54 for predicting no change"}}, "known_limit": "Against measurements of liquid metals on crystals with a gap, this method's works of separation did worse than predicting no change. They are those of ideal, clean faces, and can be many times the measured ones, above all on diamond, SiC and nitrides. Our DFT code often warns that a k-mesh, which is shifted off Γ, lacks the crystal's symmetry. For 107 bulk crystals with that warning, the HSE06 gaps were within 0.1 eV of VASP's. Its effect on the slabs is untested.", "warnings": ["Zn₂SnO₄ is a small ordered cell, which stands for a crystal whose mixed atoms are usually disordered. Its gap and band edges may differ from a random one's by a few tenths of an eV.", "Nothing tests how far the two crystals would react in time, or whether this interface could be grown. Other faces, endings or oxygen contents can give very different values."], "caution": "Some of these results are doubtful; see the notes after them.", "substrate": {"formula": "Zn2SnO4", "space_group": "Imma", "lattice_lengths_A": [5.984, 6.236, 8.66], "face": "(001)", "cells_in_the_ending": 1, "outer_planes_before_relaxing": "Zn, Zn₂O₄ at 0.9 Å, Zn at 1.9 Å", "on_the_relaxed_bare_face": "each element's outermost atom lies at a depth of 0.0 Å for O, 0.3 Å for Zn and 2.8 Å for Sn", "hse06_gap_eV": 2.82, "r2scan_rvv10_gap_without_spin_orbit_coupling_eV": 1.53, "spin_orbit_coupling_included": true, "bare_ionisation_energy_eV": 6.69, "bare_electron_affinity_eV": 3.87}, "film": {"formula": "Pt2Si", "space_group": "I4/mmm", "lattice_lengths_A": [3.938, 3.938, 5.954], "face": "(100)", "cells_in_the_ending": 1, "outer_planes_before_relaxing": "Pt₂Si, Pt₂Si at 2.0 Å", "on_the_relaxed_bare_face": "each element's outermost atom lies at a depth of 0.0 Å for Si and 0.0 Å for Pt", "note": "The lattice lengths are the unstrained crystal's, and the bare levels the strained film's.", "bare_work_function_eV": 5.35}, "fit": "3 cells of Pt₂Si(100) on 2 of Zn₂SnO₄(001), with [001] along [010], in 74.6 Å² and 222 atoms; the film is strained by +4.7% and +1.3% in the plane and −3.6% along its normal", "values": {"electron_barrier_eV": 0.5, "hole_barrier_eV": 2.31, "work_of_separation_J_per_m2": 1.47, "shortest_distance_across_A": 1.66, "interface_dipole_eV": 0.98}, "standard_errors": {}, "definitions": {"electron_barrier_eV": "The substrate's conduction edge less the Fermi level.", "hole_barrier_eV": "The Fermi level less the substrate's valence edge.", "work_of_separation_J_per_m2": "The energy to part the interface into two relaxed slabs, with the film still strained.", "shortest_distance_across_A": "The shortest distance between an atom of the substrate and one of the film.", "interface_dipole_eV": "How far joining raises the film's levels against the substrate's, from where a common vacuum level puts them."}, "search": ["the learned potential PET-MAD, with D3's dispersion, relaxed 32 placings of 2 pairs of endings, and has a work of separation of 1.46 J/m² for this one", "Zn₂SnO₄ ends, before relaxing and in one cell of its face, in Zn, Zn₂O₄ at 0.9 Å, Zn at 1.9 Å", "Pt₂Si ends, before relaxing and in one cell of its face, in Pt₂Si, Pt₂Si at 2.0 Å", "Zn₂SnO₄'s indices are on its ordered cell's axes, and its (001) is the (100) face of its parent spinel"], "other_endings": ["in the same DFT with Zn₂SnO₄ ending in Sn₂O₄, Zn at 1.2 Å, Zn₂O₄ at 2.2 Å, which ranks 0.26 J/m² behind: electron barrier 0.62 eV, hole barrier 2.20 eV, dipole +0.78 eV and work of separation 1.20 J/m², with a bare ionisation energy of 6.77 eV for Zn₂SnO₄ and Si–O nearest across (its joined cell's furthest atom, of O, moved 0.55 Å; less sure, for states deep in a bare slab's gap)"], "bonding": "shortest distance across 1.66 Å (Si–O, the film's atom first); contacts within 1.17 times their covalent radii and 0.7 Å of both atoms' shortest: Si–O 1.3 per nm² at 1.66 Å, Pt–O 2.7 per nm² at 2.18–2.21 Å, Pt–Zn 9.4 per nm² at 2.52–2.95 Å, Si–Zn 1.3 per nm² at 2.55 Å", "structure": {"cell_A": [[0.0, 6.236, 0.0], [-11.969, 0.0, 0.0], [0.0, 0.0, 50.4]], "symbols": "O O Sn Sn O O Zn O O Zn Zn O O Zn O O Sn Sn O O Zn O O Zn Zn O O Zn O O Sn Sn O O Zn O O Zn Zn O O Zn O O Sn Sn O O Zn O O Zn Zn O O Zn O O Sn Sn O O Zn O O Zn Zn O O Zn O O Sn Sn O O Zn O O Zn Zn O O Zn O O Sn Sn O O Zn O O Zn Zn O O Zn O O Sn Sn O O Zn O O Zn Zn O O Zn O O Sn Sn O O Zn O O Zn Zn O O Zn O O Sn Sn O O Zn O O Zn Zn O O Zn O O Sn Sn O O Zn O O Zn Zn O O Zn O O Sn Sn O O Zn O O Zn Zn O O Zn Pt Pt Si Pt Pt Si Pt Pt Si Pt Pt Si Pt Pt Si Pt Pt Si Pt Pt Si Pt Pt Si Pt Pt Si Pt Pt Si Pt Pt Si Pt Pt Si Pt Pt Si Pt Pt Si Pt Pt Si Pt Pt Si Pt Pt Si Pt Pt Si", "substrate_atoms": 168, "positions_from_the_learned_potential_A": [[-1.34, 4.68, 7.25], [-4.65, 4.68, 7.25], [-5.99, 6.23, 7.46], [-5.99, 3.12, 7.46], [-4.67, 1.56, 7.32], [-1.32, 1.56, 7.32], [-2.99, 4.67, 8.43], [-5.99, 0.1, 9.47], [-5.99, 3.01, 9.47], [-4.46, 1.56, 9.46], [-1.53, 1.56, 9.46], [-3.0, 3.03, 9.59], [-3.0, 0.08, 9.58], [-5.98, 4.68, 10.5], [-4.38, 1.56, 11.63], [-1.6, 1.56, 11.63], [-2.99, 3.12, 11.64], [-2.99, 6.24, 11.64], [-1.6, 4.68, 11.68], [-4.38, 4.68, 11.68], [-5.98, 1.56, 12.86], [-2.99, 3.22, 13.68], [-2.99, 6.13, 13.68], [-1.5, 4.68, 13.8], [-4.49, 4.68, 13.8], [-5.98, 6.13, 13.93], [-5.98, 3.22, 13.93], [-2.99, 1.56, 14.75], [-1.4, 4.68, 15.96], [-4.59, 4.68, 15.96], [-5.98, 0.0, 15.97], [-5.98, 3.12, 15.97], [-4.59, 1.56, 15.97], [-1.4, 1.56, 15.97], [-2.99, 4.68, 17.19], [-5.98, 0.11, 18.01], [-5.98, 3.01, 18.01], [-4.49, 1.56, 18.13], [-1.5, 1.56, 18.13], [-2.99, 3.01, 18.26], [-2.99, 0.11, 18.26], [-5.98, 4.68, 19.08], [-4.39, 1.56, 20.29], [-1.59, 1.56, 20.29], [-2.99, 3.12, 20.3], [-2.99, 0.0, 20.3], [-1.59, 4.68, 20.3], [-4.39, 4.68, 20.3], [-5.98, 1.56, 21.52], [-2.99, 3.22, 22.34], [-2.99, 6.13, 22.34], [-1.5, 4.68, 22.46], [-4.49, 4.68, 22.46], [-5.98, 6.13, 22.59], [-5.98, 3.22, 22.59], [-2.99, 1.56, 23.41], [-1.4, 4.68, 24.62], [-4.59, 4.68, 24.62], [-5.98, 0.0, 24.63], [-5.98, 3.12, 24.63], [-4.59, 1.56, 24.63], [-1.4, 1.56, 24.63], [-2.99, 4.68, 25.85], [-5.99, 0.11, 26.67], [-5.98, 2.99, 26.67], [-4.48, 1.55, 26.76], [-1.48, 1.58, 26.8], [-2.98, 3.0, 26.91], [-2.96, 0.13, 26.89], [-5.98, 4.66, 27.71], [-4.38, 1.54, 29.0], [-1.61, 1.61, 29.02], [-3.03, 3.17, 28.93], [-2.98, 6.23, 28.91], [-1.56, 4.69, 28.97], [-4.36, 4.71, 28.84], [-5.96, 1.05, 30.1], [-3.03, 3.37, 30.97], [-2.9, 6.14, 30.97], [-1.34, 4.77, 31.07], [-4.3, 4.82, 31.69], [-5.91, 5.69, 31.22], [-6.34, 2.31, 31.63], [-3.17, 1.64, 31.76], [-7.32, 4.68, 7.25], [-10.63, 4.68, 7.25], [-0.0, 6.23, 7.46], [-0.0, 3.12, 7.46], [-10.65, 1.56, 7.32], [-7.31, 1.56, 7.32], [-8.98, 4.67, 8.43], [-0.0, 0.1, 9.47], [-0.0, 3.01, 9.47], [-10.45, 1.56, 9.46], [-7.51, 1.56, 9.46], [-8.98, 3.03, 9.59], [-8.98, 0.08, 9.58], [-0.0, 4.68, 10.5], [-10.37, 1.56, 11.63], [-7.59, 1.56, 11.63], [-8.98, 3.12, 11.64], [-8.98, 6.24, 11.64], [-7.59, 4.68, 11.68], [-10.37, 4.68, 11.68], [-11.97, 1.56, 12.86], [-8.98, 3.22, 13.68], [-8.98, 6.13, 13.68], [-7.48, 4.68, 13.8], [-10.47, 4.68, 13.8], [-11.97, 6.13, 13.93], [-11.97, 3.22, 13.93], [-8.98, 1.56, 14.75], [-7.38, 4.68, 15.96], [-10.57, 4.68, 15.96], [-11.97, 0.0, 15.97], [-11.97, 3.12, 15.97], [-10.57, 1.56, 15.97], [-7.38, 1.56, 15.97], [-8.98, 4.68, 17.19], [-11.97, 0.11, 18.01], [-11.97, 3.01, 18.01], [-10.47, 1.56, 18.13], [-7.48, 1.56, 18.13], [-8.98, 3.01, 18.26], [-8.98, 0.11, 18.26], [-11.97, 4.68, 19.08], [-10.38, 1.56, 20.29], [-7.58, 1.56, 20.29], [-8.98, 3.12, 20.3], [-8.98, 0.0, 20.3], [-7.58, 4.68, 20.3], [-10.38, 4.68, 20.3], [-11.97, 1.56, 21.52], [-8.98, 3.22, 22.34], [-8.98, 6.13, 22.34], [-7.48, 4.68, 22.46], [-10.47, 4.68, 22.46], [-11.97, 6.13, 22.59], [-11.97, 3.22, 22.59], [-8.98, 1.56, 23.41], [-7.38, 4.68, 24.62], [-10.57, 4.68, 24.62], [-11.97, 0.0, 24.63], [-11.97, 3.12, 24.63], [-10.57, 1.56, 24.63], [-7.38, 1.56, 24.63], [-8.98, 4.68, 25.85], [-11.96, 0.12, 26.67], [-11.96, 3.02, 26.67], [-10.48, 1.56, 26.78], [-7.48, 1.55, 26.78], [-8.98, 3.0, 26.9], [-8.99, 0.11, 26.91], [-11.96, 4.68, 27.71], [-10.37, 1.58, 29.01], [-7.59, 1.52, 28.98], [-8.97, 3.13, 28.92], [-8.99, 6.21, 28.93], [-7.58, 4.66, 28.92], [-10.4, 4.67, 28.99], [-11.95, 1.64, 30.3], [-8.94, 3.33, 30.98], [-8.94, 6.1, 30.97], [-7.44, 4.63, 31.24], [-10.52, 4.76, 31.17], [-11.92, 6.23, 31.42], [-11.95, 3.33, 31.39], [-8.47, 1.59, 31.71], [-10.0, 3.56, 43.12], [-10.0, 0.1, 43.12], [-0.02, 4.95, 43.15], [-0.02, 0.35, 41.27], [-0.02, 3.32, 41.27], [-10.0, 1.84, 41.43], [-10.0, 3.4, 39.42], [-10.0, 0.26, 39.42], [-0.02, 4.95, 39.42], [-0.03, 0.28, 37.56], [-0.02, 3.36, 37.57], [-10.01, 1.83, 37.54], [-10.06, 3.44, 35.67], [-10.07, 0.16, 35.68], [-0.02, 4.92, 35.51], [-0.03, 0.23, 33.59], [-11.96, 3.31, 33.59], [-10.12, 1.79, 33.93], [-2.02, 3.56, 43.12], [-2.02, 0.1, 43.12], [-4.01, 4.95, 43.15], [-4.01, 0.35, 41.27], [-4.01, 3.32, 41.27], [-2.02, 1.84, 41.43], [-2.02, 3.4, 39.42], [-2.02, 0.26, 39.42], [-4.01, 4.95, 39.42], [-3.98, 0.28, 37.53], [-4.01, 3.38, 37.49], [-2.01, 1.83, 37.54], [-1.95, 3.46, 35.66], [-1.96, 0.15, 35.68], [-4.03, 4.95, 35.53], [-4.04, 0.56, 33.89], [-3.99, 3.27, 33.82], [-1.86, 1.79, 33.97], [-6.01, 3.56, 43.12], [-6.01, 0.1, 43.12], [-8.0, 4.95, 43.15], [-8.0, 0.35, 41.27], [-8.0, 3.32, 41.27], [-6.01, 1.84, 41.43], [-6.01, 3.4, 39.42], [-6.01, 0.26, 39.42], [-8.0, 4.95, 39.42], [-8.02, 0.31, 37.53], [-8.01, 3.39, 37.5], [-6.0, 1.85, 37.49], [-6.03, 3.41, 35.59], [-5.99, 0.19, 35.7], [-7.98, 5.0, 35.57], [-7.96, 0.73, 34.01], [-8.08, 3.47, 33.8], [-6.0, 1.98, 33.22]], "relaxed_positions_A": [[-1.34, 4.68, 7.25], [-4.65, 4.68, 7.25], [-5.99, 6.23, 7.46], [-5.99, 3.12, 7.46], [-4.67, 1.56, 7.32], [-1.32, 1.56, 7.32], [-2.99, 4.67, 8.43], [-5.99, 0.1, 9.47], [-5.99, 3.01, 9.47], [-4.46, 1.56, 9.46], [-1.53, 1.56, 9.46], [-3.0, 3.03, 9.59], [-3.0, 0.08, 9.58], [-5.98, 4.68, 10.5], [-4.38, 1.56, 11.63], [-1.6, 1.56, 11.63], [-2.99, 3.12, 11.64], [-2.99, 6.24, 11.64], [-1.6, 4.68, 11.68], [-4.38, 4.68, 11.68], [-5.98, 1.56, 12.86], [-2.99, 3.22, 13.68], [-2.99, 6.13, 13.68], [-1.5, 4.68, 13.8], [-4.49, 4.68, 13.8], [-5.98, 6.13, 13.93], [-5.98, 3.22, 13.93], [-2.99, 1.56, 14.75], [-1.4, 4.68, 15.96], [-4.59, 4.68, 15.96], [-5.98, 0.0, 15.97], [-5.98, 3.12, 15.97], [-4.59, 1.56, 15.97], [-1.4, 1.56, 15.97], [-2.99, 4.68, 17.19], [-5.98, 0.11, 18.01], [-5.98, 3.01, 18.01], [-4.49, 1.56, 18.13], [-1.5, 1.56, 18.13], [-2.99, 3.01, 18.26], [-2.99, 0.11, 18.26], [-5.98, 4.68, 19.08], [-4.39, 1.56, 20.29], [-1.59, 1.56, 20.29], [-2.99, 3.12, 20.3], [-2.99, 0.0, 20.3], [-1.59, 4.68, 20.3], [-4.39, 4.68, 20.3], [-5.98, 1.56, 21.52], [-2.99, 3.22, 22.34], [-2.99, 6.13, 22.34], [-1.5, 4.68, 22.46], [-4.49, 4.68, 22.46], [-5.98, 6.13, 22.59], [-5.98, 3.22, 22.59], [-2.99, 1.56, 23.41], [-1.4, 4.68, 24.62], [-4.59, 4.68, 24.62], [-5.98, 0.0, 24.63], [-5.98, 3.12, 24.63], [-4.59, 1.56, 24.63], [-1.4, 1.56, 24.63], [-2.99, 4.68, 25.85], [-5.98, 0.11, 26.66], [-5.98, 2.99, 26.66], [-4.47, 1.55, 26.77], [-1.48, 1.58, 26.81], [-2.98, 3.0, 26.91], [-2.95, 0.13, 26.89], [-5.98, 4.66, 27.72], [-4.37, 1.52, 28.98], [-1.6, 1.61, 29.02], [-3.03, 3.16, 28.94], [-2.96, 6.22, 28.92], [-1.55, 4.69, 28.98], [-4.34, 4.71, 28.8], [-5.95, 0.97, 30.06], [-3.02, 3.37, 30.97], [-2.9, 6.15, 30.97], [-1.34, 4.76, 31.08], [-4.28, 4.84, 31.79], [-5.9, 5.6, 31.16], [-6.33, 2.21, 31.54], [-3.17, 1.64, 31.78], [-7.32, 4.68, 7.25], [-10.63, 4.68, 7.25], [-0.0, 6.23, 7.46], [-0.0, 3.12, 7.46], [-10.65, 1.56, 7.32], [-7.31, 1.56, 7.32], [-8.98, 4.67, 8.43], [-0.0, 0.1, 9.47], [-0.0, 3.01, 9.47], [-10.45, 1.56, 9.46], [-7.51, 1.56, 9.46], [-8.98, 3.03, 9.59], [-8.98, 0.08, 9.58], [-0.0, 4.68, 10.5], [-10.37, 1.56, 11.63], [-7.59, 1.56, 11.63], [-8.98, 3.12, 11.64], [-8.98, 6.24, 11.64], [-7.59, 4.68, 11.68], [-10.37, 4.68, 11.68], [-11.97, 1.56, 12.86], [-8.98, 3.22, 13.68], [-8.98, 6.13, 13.68], [-7.48, 4.68, 13.8], [-10.47, 4.68, 13.8], [-11.97, 6.13, 13.93], [-11.97, 3.22, 13.93], [-8.98, 1.56, 14.75], [-7.38, 4.68, 15.96], [-10.57, 4.68, 15.96], [-11.97, 0.0, 15.97], [-11.97, 3.12, 15.97], [-10.57, 1.56, 15.97], [-7.38, 1.56, 15.97], [-8.98, 4.68, 17.19], [-11.97, 0.11, 18.01], [-11.97, 3.01, 18.01], [-10.47, 1.56, 18.13], [-7.48, 1.56, 18.13], [-8.98, 3.01, 18.26], [-8.98, 0.11, 18.26], [-11.97, 4.68, 19.08], [-10.38, 1.56, 20.29], [-7.58, 1.56, 20.29], [-8.98, 3.12, 20.3], [-8.98, 0.0, 20.3], [-7.58, 4.68, 20.3], [-10.38, 4.68, 20.3], [-11.97, 1.56, 21.52], [-8.98, 3.22, 22.34], [-8.98, 6.13, 22.34], [-7.48, 4.68, 22.46], [-10.47, 4.68, 22.46], [-11.97, 6.13, 22.59], [-11.97, 3.22, 22.59], [-8.98, 1.56, 23.41], [-7.38, 4.68, 24.62], [-10.57, 4.68, 24.62], [-11.97, 0.0, 24.63], [-11.97, 3.12, 24.63], [-10.57, 1.56, 24.63], [-7.38, 1.56, 24.63], [-8.98, 4.68, 25.85], [-11.96, 0.11, 26.67], [-11.96, 3.02, 26.66], [-10.48, 1.56, 26.79], [-7.48, 1.55, 26.78], [-8.98, 3.0, 26.9], [-9.0, 0.11, 26.9], [-11.96, 4.68, 27.72], [-10.37, 1.59, 29.01], [-7.59, 1.51, 28.95], [-8.96, 3.14, 28.92], [-9.0, 6.21, 28.92], [-7.6, 4.68, 28.88], [-10.4, 4.68, 28.98], [-11.95, 1.64, 30.3], [-8.94, 3.34, 30.96], [-8.95, 6.12, 30.96], [-7.48, 4.64, 31.33], [-10.53, 4.76, 31.15], [-11.93, 6.22, 31.43], [-11.95, 3.33, 31.4], [-8.46, 1.62, 31.73], [-10.01, 3.57, 43.17], [-10.01, 0.11, 43.17], [-0.03, 4.96, 43.2], [-0.03, 0.36, 41.32], [-0.03, 3.32, 41.32], [-10.0, 1.84, 41.48], [-10.0, 3.41, 39.46], [-10.0, 0.27, 39.47], [-0.03, 4.96, 39.47], [-0.04, 0.28, 37.58], [-0.04, 3.38, 37.59], [-10.02, 1.84, 37.57], [-10.07, 3.47, 35.7], [-10.07, 0.19, 35.7], [-0.03, 4.94, 35.52], [-0.02, 0.25, 33.59], [-11.97, 3.32, 33.61], [-10.07, 1.82, 33.94], [-2.03, 3.57, 43.17], [-2.03, 0.11, 43.17], [-4.02, 4.96, 43.2], [-4.02, 0.36, 41.32], [-4.02, 3.32, 41.32], [-2.02, 1.84, 41.48], [-2.02, 3.41, 39.46], [-2.03, 0.27, 39.47], [-4.02, 4.96, 39.47], [-3.99, 0.28, 37.56], [-4.01, 3.4, 37.54], [-2.02, 1.84, 37.57], [-1.97, 3.47, 35.68], [-1.98, 0.17, 35.69], [-4.03, 4.95, 35.54], [-4.08, 0.53, 33.88], [-4.04, 3.21, 33.86], [-1.89, 1.8, 33.98], [-6.02, 3.57, 43.17], [-6.02, 0.11, 43.17], [-8.01, 4.96, 43.2], [-8.01, 0.36, 41.32], [-8.01, 3.32, 41.32], [-6.01, 1.84, 41.48], [-6.01, 3.41, 39.46], [-6.01, 0.27, 39.47], [-8.01, 4.96, 39.47], [-8.03, 0.3, 37.56], [-8.02, 3.4, 37.54], [-6.01, 1.85, 37.54], [-6.02, 3.43, 35.67], [-5.99, 0.21, 35.73], [-8.0, 4.98, 35.59], [-7.95, 0.6, 33.98], [-8.03, 3.3, 33.9], [-6.03, 1.96, 33.15]], "largest_force_eV_per_A": 0.063}, "notes_on_the_results": {"warnings": ["Alone, the slab of Zn₂SnO₄ has rearranged, moving an atom of Zn by 2.0 Å. Its bare levels are that slab's, and the work is measured against it."]}, "run_times": ["structure search with the learned potential PET-MAD and D3 (222 atoms): 613 s on 16 vCPUs (AMD EPYC).", "r²SCAN+rVV10 potentials and edges of a bulk crystal in our DFT code (14 atoms): 10 s on 16 vCPUs (AMD EPYC).", "HSE06 band edges of a bulk crystal in our DFT code (14 atoms): 15 s on 16 vCPUs (AMD EPYC).", "r²SCAN+rVV10 relaxation of a slab in our DFT code, 5 runs (54 to 222 atoms): 35 to 1,485 s each on 16 vCPUs (AMD EPYC, Intel Xeon).", "r²SCAN+rVV10 single point of a slab in our DFT code, 4 runs (168 to 222 atoms): 125 to 535 s each on 60 vCPUs (AMD EPYC, Intel Xeon).", "r²SCAN+rVV10 single point of a slab in our DFT code (54 atoms): 34 s on 16 vCPUs (AMD EPYC)."]}